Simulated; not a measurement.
{"formula": "Sr7CaRh2O12", "space_group": "R32", "property": "magnetic ordering temperature, exchange couplings and magnons", "method": {"name": "r²SCAN fit to collinear orders' energies, with a classical Monte Carlo", "program": "The DFT code and UppASD 6.0.2", "known_error": "On insulators in our tests, it came within a quarter of the measured ordering temperature for 8 of 17, and was mostly too high."}, "notes": ["The couplings are from the energies of collinear orders, with the relaxed crystal held. 12 runs were made, in cells of up to 44 atoms. The k-meshes have 27 to 54 points. The order's distortion, which is averaged out of the structure, is left out of these runs too. It lowers the calculated order, so the model can understate that order's stability and its ordering temperature.", "The Curie–Weiss temperature is much rougher than an ordering temperature, and can have the wrong sign where couplings compete.", "With the same couplings, quantum spins S would have mean-field and Curie–Weiss temperatures (S + 1)/S times as large as these classical ones.", "The remaining notes are on the crystal's structure and ground state.", "r²SCAN can choose the wrong magnetic order, or give one to a crystal that really has none."], "caution": "Some of these results are doubtful; see the notes after them.", "structure": {"cell": {"a": 9.723, "c": 11.646}, "sites": [["Sr", "3a", 0, 0, 0], ["Sr", "9d", 0.3672, 0, 0], ["Sr", "9e", 0.635, 0, 0.5], ["Ca", "3b", 0, 0, 0.5], ["Rh", "6c", 0, 0, 0.2536], ["O", "18f", 0.0252, 0.1828, 0.1523], ["O", "18f", 0.025, 0.8445, 0.6436]], "relaxed_in": "r²SCAN", "starting_structure": "a guess, made by putting other elements into another crystal's structure, and relaxing or resizing it with learned potentials"}, "values": {"curie_temperature_K": null}, "ground_state": {"method": "r²SCAN", "program": "dft", "energy_above_hull_meV_per_atom": 2, "magnetic_order": "ferromagnetic"}, "notes_on_the_results": {"notes": ["The fit is too poor for any of the figures below to be given as a value. Such a misfit comes from couplings of more than two spins, from orbitals that are filled differently in different orders, or from longer couplings than could be fitted.", "They are fitted to E = −Σ J e·e over pairs of unit vectors, so a positive J favours parallel spins. There are 5 couplings, out to 6.8 Å, which take in those of longer bonds. Of the couplings, 3 are too small to tell from none, and taken as none. The fit misses the energies by 7.8 meV per spin, where those energies span 50 meV per spin. The spins are Rh 1.0 μB, by the orders' net moments.", "The chief couplings in meV, each with the first atom's number of such neighbours: Rh–Rh +5.74 (3 at 5.91 Å), +6.64 (3 at 5.97 Å).", "All of one atom's couplings add up to: Rh +37.1 meV.", "In the model this order is stable against every small turn, so no spiral, canting or other order lies lower.", "In a classical Monte Carlo (UppASD) it orders at 103 K, against 144 K in mean field. The Curie–Weiss temperature is +144 K.", "Magnons, by UppASD's linear spin-wave theory without anisotropy: their band is 148 meV wide, and the stiffness D of ħω = Dq² is 362 meV Å², the geometric mean of three principal values that run from 140 to 580. That is an exchange stiffness A of 0.91 pJ/m.", "The remaining notes are on the crystal's structure and ground state.", "A distortion to a lower symmetry strains the crystal by up to 0.8% and shifts atoms by up to 0.04 Å, which is averaged out in the structure that is given.", "Without a U, the gap in r²SCAN of a compound with moments on an open d shell can be several times too narrow.", "The ground state leaves out spin–orbit coupling, which is strong on Rh, and can change or remove the moments, and with them the order and any gap."]}, "run_times": {"this_property": ["r²SCAN single point, 11 runs (spin-polarised): from 13 s (44 atoms, 3×3×3 k-mesh) to 2.7 min (44 atoms, 30 k-points) on 16 vCPUs (AMD EPYC), summing to 9.6 min.", "r²SCAN single point (22 atoms, 54 k-points, spin-polarised): 43 s on 4 vCPUs (AMD EPYC).", "UppASD, classical Heisenberg Monte Carlo temperature scan with the model's ground state and spin waves (2 spins and 6 couplings per cell, supercells of some thousands of spins): 31 s on 16 vCPUs (Intel Xeon).", "Together these used 2.7 vCPU-hours."]}}